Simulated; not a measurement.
{"material": "P6₃/mmc Re(0001) on P6₃/mmc BaNiO₃(10-10)", "family": "metals on semiconductors and insulators", "design": {"substrate": "BaNiO3", "film": "Re", "fit": 1}, "method": "One abrupt interface between two stoichiometric slabs in vacuum, at 0 K, with the film strained to the substrate. Indices are on the axes of each space group's standard setting. Each crystal was relaxed beforehand in r²SCAN+rVV10 in VASP. The learned potential PET-MAD ranked its faces and endings, and with D3 chose the arrangement, and but for magnetic metals and some other magnets set the film's thinning and inner displacements and each slab's far face, which DFT holds as they are. r²SCAN+rVV10 in our DFT code (PAW, 480 eV, dipole correction) relaxed up to 6 Å on each side of the interface, and the same atoms of each slab alone, for up to three pairs of endings. The values are those of the pair with the highest work of separation less the cost of its two cuts, which is the potential's less what the bare slabs gain in DFT. Band edges are those of the unstrained bulk crystals in HSE06, plus any spin–orbit shift from r²SCAN in VASP, lined up by the atoms' potentials in each slab's middle, and followed to the interface along any field there.", "check_against_measurements": {"summary": "The barriers were compared with published measurements on 249 pairs, whatever face was measured and with a pair's two barriers related by its measured gap, and were 0.45 eV off for electrons and 0.53 for holes (root mean square), with the largest misses on wide gaps. Their differences between two substrates under one metal beat predicting none, though for electrons only narrowly without the gaps of over 5 eV, but those between two metals on one substrate didn't: they were 0.44 eV off against 0.38, though 70% of those measured at 0.2 eV or more had the right sign. The works were compared with those of 62 pairs, mostly from liquid drops on ceramics or glass and then raised by 28% (the median by which the solid metals' calculated surface energies exceed their liquids' measured surface tensions), and were 0.76 J/m² too high on average, most of all on nitrides, SiC and diamond, and their differences were worse than predicting none (1.04 against 0.54 J/m²). The dipole is unchecked. Where two metals' barriers were calculated to differ by 0.65 eV or more, the measured difference was typically a third of that, so a ranking of metals is the calculation's, and may not hold in real contacts. The 25 electron barriers that were calculated at 0.6 eV or less, with 1.5 eV or more for holes, were 0.5 eV too low on average. About a fifth of the library was added after this comparison: most of its magnets, ordered alloys and semimetals, every crystal of over 24 atoms, and those with Pr, Nd or a noble gas. Eleven electron barriers with those metals, seven of them Cr's, were then 0.77 eV off, or 0.43 without Cr on BN, which was 2.2 eV too low. Three more were stopped unfinished.", "properties": {"electron barrier": {"bar": "missed, with an error in a change of substrate of 0.63 eV, against a bar of 0.40 and 1.31 for predicting no change", "least_change_taken_as_resolved": "0.65 eV"}, "hole barrier": {"bar": "missed, with an error in a change of substrate of 0.80 eV, against a bar of 0.40 and 1.71 for predicting no change", "least_change_taken_as_resolved": "0.8 eV"}}, "failed": {"a barrier's change between two metals on one substrate": "an error of 0.44 eV, against a bar of 0.40 and 0.38 for predicting no change", "work of separation": "an error in a change of 1.04 J/m², against a bar of 0.45 and 0.54 for predicting no change"}}, "warnings": ["Nothing tests whether the two crystals would react, or whether this interface could be grown. Other faces, endings or oxygen contents can give very different values."], "caution": "Some of these results are doubtful; see the notes after them.", "substrate": {"formula": "BaNiO3", "space_group": "P6_3/mmc", "lattice_lengths_A": [5.616, 5.616, 4.764], "face": "(10-10)", "cells_in_the_ending": 1, "outer_planes_before_relaxing": "BaO, O₂ at 0.9 Å, Ni₂ at 1.6 Å, O₂ at 2.3 Å", "hse06_gap_eV": 3.2, "r2scan_rvv10_gap_without_spin_orbit_coupling_eV": 1.62, "spin_orbit_coupling_included": true, "bare_ionisation_energy_eV": 5.3, "bare_electron_affinity_eV": 2.1}, "film": {"formula": "Re", "space_group": "P6_3/mmc", "lattice_lengths_A": [2.751, 2.751, 4.448], "face": "(0001)", "cells_in_the_ending": 1, "outer_planes_before_relaxing": "Re, Re at 2.2 Å", "note": "The lattice lengths are the unstrained crystal's, and the bare levels the strained film's.", "bare_work_function_eV": 5.03}, "fit": "4 cells of Re(0001) on 1 of BaNiO₃(10-10), with [1-100] along [0001], in 26.7 Å² and 74 atoms; the film is strained by +2.1% and +0.0% in the plane and −0.5% along its normal", "values": {"electron_barrier_eV": 0.56, "hole_barrier_eV": 2.64, "work_of_separation_J_per_m2": 1.66, "shortest_distance_across_A": 1.82, "interface_dipole_eV": 2.37}, "standard_errors": {}, "definitions": {"electron_barrier_eV": "The substrate's conduction edge less the Fermi level.", "hole_barrier_eV": "The Fermi level less the substrate's valence edge.", "work_of_separation_J_per_m2": "The energy to part the interface into two relaxed slabs, with the film still strained.", "shortest_distance_across_A": "The shortest distance between an atom of the substrate and one of the film.", "interface_dipole_eV": "How far joining raises the film's levels against the substrate's, from where a common vacuum level puts them."}, "search": ["the learned potential PET-MAD, with D3's dispersion, relaxed 32 placings, and has a work of separation of 2.11 J/m² for this one", "BaNiO₃ ends, before relaxing and in one cell of its face, in BaO, O₂ at 0.9 Å, Ni₂ at 1.6 Å, O₂ at 2.3 Å", "Re ends, before relaxing and in one cell of its face, in Re, Re at 2.2 Å"], "other_endings": [], "bonding": "shortest distance across 1.82 Å (Re–O, the film's atom first); contacts within 1.17 times their covalent radii and 0.7 Å of both atoms' shortest: Re–O 11.2 per nm² at 1.82–2.06 Å, Re–Ba 3.7 per nm² at 2.73 Å", "structure": {"cell_A": [[4.764, 0.0, 0.0], [0.0, 5.616, 0.0], [0.0, 0.0, 50.4]], "symbols": "Ba O O O Ni Ni O O O Ba Ba O O O Ni Ni O O O Ba Ba O O O Ni Ni O O O Ba Ba O O O Ni Ni O O O Ba Ba O O O Ni Ni O O O Ba Re Re Re Re Re Re Re Re Re Re Re Re Re Re Re Re Re Re Re Re Re Re Re Re", "substrate_atoms": 50, "positions_from_the_learned_potential_A": [[3.57, 2.81, 7.49], [3.57, 0.0, 7.48], [1.19, 4.34, 8.21], [1.19, 1.27, 8.21], [2.38, 0.0, 8.9], [0.01, 0.0, 8.9], [3.58, 1.26, 9.63], [3.58, 4.36, 9.63], [1.2, 0.0, 10.36], [1.19, 2.81, 10.6], [3.57, 5.62, 12.2], [3.57, 2.81, 12.38], [1.19, 1.56, 13.1], [1.19, 4.06, 13.1], [2.38, 2.81, 13.82], [0.0, 2.81, 13.82], [3.57, 4.06, 14.54], [3.57, 1.56, 14.54], [1.19, 2.81, 15.26], [1.19, 0.0, 15.44], [3.57, 2.81, 17.06], [3.57, 5.62, 17.24], [1.19, 4.37, 17.96], [1.19, 1.25, 17.96], [2.38, 5.62, 18.68], [0.0, 5.62, 18.68], [3.57, 1.25, 19.41], [3.57, 4.37, 19.41], [1.19, 5.62, 20.13], [1.19, 2.81, 20.31], [3.57, 5.62, 21.93], [3.57, 2.81, 22.11], [1.19, 1.56, 22.83], [1.19, 4.06, 22.83], [2.38, 2.81, 23.55], [0.0, 2.81, 23.55], [3.57, 4.06, 24.27], [3.57, 1.56, 24.27], [1.19, 2.81, 24.99], [1.18, 0.0, 25.18], [3.56, 2.78, 26.65], [3.56, 5.58, 27.22], [1.18, 4.41, 27.68], [1.2, 1.32, 27.59], [2.37, 5.59, 28.57], [4.75, 5.59, 28.57], [3.56, 1.11, 29.8], [3.55, 4.02, 29.92], [1.17, 5.51, 29.98], [1.17, 2.73, 29.5], [4.34, 5.44, 42.92], [3.56, 1.23, 40.82], [4.35, 5.43, 38.57], [3.57, 1.21, 36.4], [4.33, 5.44, 34.01], [3.56, 1.23, 31.78], [4.34, 2.63, 42.92], [3.56, 4.03, 40.82], [4.35, 2.63, 38.57], [3.57, 4.05, 36.39], [4.29, 2.62, 34.21], [3.54, 3.96, 31.77], [1.96, 1.23, 42.92], [1.18, 2.63, 40.82], [1.97, 1.22, 38.57], [1.18, 2.63, 36.36], [2.0, 1.18, 34.17], [1.16, 2.66, 32.27], [1.96, 4.03, 42.92], [1.18, 5.44, 40.82], [1.97, 4.03, 38.57], [1.16, 5.44, 36.36], [2.0, 4.09, 34.19], [1.19, 5.49, 31.94]], "relaxed_positions_A": [[3.57, 2.81, 7.49], [3.57, 0.0, 7.48], [1.19, 4.34, 8.21], [1.19, 1.27, 8.21], [2.38, 0.0, 8.9], [0.01, 0.0, 8.9], [3.58, 1.26, 9.63], [3.58, 4.36, 9.63], [1.2, 0.0, 10.36], [1.19, 2.81, 10.6], [3.57, 5.62, 12.2], [3.57, 2.81, 12.38], [1.19, 1.56, 13.1], [1.19, 4.06, 13.1], [2.38, 2.81, 13.82], [0.0, 2.81, 13.82], [3.57, 4.06, 14.54], [3.57, 1.56, 14.54], [1.19, 2.81, 15.26], [1.19, 0.0, 15.44], [3.57, 2.81, 17.06], [3.57, 5.62, 17.24], [1.19, 4.37, 17.96], [1.19, 1.25, 17.96], [2.38, 5.62, 18.68], [0.0, 5.62, 18.68], [3.57, 1.25, 19.41], [3.57, 4.37, 19.41], [1.19, 5.62, 20.13], [1.19, 2.81, 20.31], [3.57, 5.62, 21.93], [3.57, 2.81, 22.11], [1.19, 1.56, 22.83], [1.19, 4.06, 22.83], [2.38, 2.81, 23.55], [0.0, 2.81, 23.55], [3.57, 4.06, 24.27], [3.57, 1.56, 24.27], [1.19, 2.81, 24.99], [1.21, 0.01, 25.22], [3.6, 2.78, 26.7], [3.57, 5.57, 27.19], [1.16, 4.41, 27.68], [1.37, 1.39, 27.53], [2.35, 5.6, 28.54], [4.71, 5.53, 28.59], [3.56, 1.07, 29.73], [3.52, 3.94, 29.9], [1.16, 5.46, 29.97], [1.16, 2.68, 29.49], [4.31, 5.41, 42.89], [3.53, 1.2, 40.79], [4.32, 5.41, 38.54], [3.56, 1.2, 36.39], [4.33, 5.41, 34.07], [3.56, 1.14, 31.79], [4.31, 2.6, 42.89], [3.53, 4.01, 40.79], [4.32, 2.6, 38.54], [3.56, 3.99, 36.41], [4.29, 2.59, 34.14], [3.55, 3.97, 31.72], [1.93, 1.2, 42.89], [1.15, 2.6, 40.79], [1.94, 1.19, 38.54], [1.18, 2.59, 36.36], [1.97, 1.16, 34.14], [1.15, 2.63, 32.22], [1.93, 4.01, 42.89], [1.15, 5.41, 40.79], [1.94, 4.0, 38.54], [1.16, 5.4, 36.38], [1.98, 4.03, 34.16], [1.15, 5.44, 31.97]], "largest_force_eV_per_A": 0.068}, "notes_on_the_results": {"known_limit": "The crystals have begun to react or mix, which the values include, where atoms have lost at least half of their shortest bonds to their own crystal and are bonded to the other: 1 O of BaNiO₃ (from Ni to Re). Against measurements of liquid metals on crystals with a gap, this method's works of separation did worse than predicting no change. They are those of ideal, clean faces, and can be many times the measured ones, above all on diamond, SiC and nitrides."}, "run_times": ["structure search with the learned potential PET-MAD and D3 (74 atoms): 190 s on 16 vCPUs (AMD EPYC).", "r²SCAN+rVV10 potentials and edges of a bulk crystal in our DFT code (10 atoms): 5 s on 16 vCPUs (AMD EPYC).", "HSE06 band edges of a bulk crystal in our DFT code (10 atoms): 9 s on 16 vCPUs (AMD EPYC).", "r²SCAN+rVV10 relaxation of a slab in our DFT code, 3 runs (24 to 74 atoms): 30 to 585 s each on 16 vCPUs (AMD EPYC, Intel Xeon).", "r²SCAN+rVV10 single point of a slab in our DFT code, 3 runs (24 to 74 atoms): 21 to 231 s each on 16 vCPUs (AMD EPYC)."]}